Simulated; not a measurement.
{"series": "Guests between the atoms in In3AlAs4 (P-43m)", "what_changes": "the guest", "about": "These values are gathered from the members' own records, and the series may have further members that aren't given here. A pair of members is compared in the methods that have both. The methods disagree on it if two put it in opposite orders, each by more than any stated margin, and it's otherwise too close to tell if one is within that margin. Signs are counted likewise. A percentage is null where the mean size is within the margin. Agreement between methods doesn't show that they're right.", "quantities": [{"quantity": "the donor level, at which it stops being positive, in eV below the conduction-band bottom", "methods_and_checks": ["Each member is one guest atom in a supercell at one k-point, corrected for the cell's size, and usually by a larger cell in r²SCAN, which in narrow gaps has four. With VASP its structures were searched for in PBEsol and relaxed in r²SCAN, with rVV10 where that is named. The hybrids HSE06 and DD-RSH-CAM, in our DFT code, start mainly from those and from each other's, and r²SCAN's levels are set against HSE06's band edges, so the three aren't independent. Spin–orbit coupling is left out. Where an element has several sites, members may be on different ones. A value that isn't settled is left out, and the members' own records have further doubts. On 104 measured levels r²SCAN was 14% of the gap off on average, which passed our mark. It missed on 3d metals on a site and in Ge. On 105 measured levels HSE06 was 13% of the gap off on average, which passed our mark. It missed on 3d metals on a site, on interstitials and in Ge. On 98 measured levels DD-RSH-CAM was 16% of the gap off on average, which passed our mark. It missed on 3d metals on a site, on interstitials, in Ge, on single acceptors, on interstitial hydrogen and on 3d metals. The tests of the method as it's run here weren't blind: the calculation, and our rules for which values count, were refined after results on those cases had been seen, though nothing was fitted to them. In earlier blind tests against measurement, all three passed our mark on hydrogen and missed it on single donors, and r²SCAN passed it on 3d metals and missed it on single acceptors. A level in the gap is never negative, so the tally of signs says nothing here."], "members": [{"member": "H", "note": "It is (+1/−1) in each method.", "r²SCAN+rVV10": 0.2, "HSE06": 0.13, "DD-RSH-CAM": 0.23}, {"member": "Li", "note": "A hydrogen-like model gives it in each method.", "r²SCAN+rVV10": 0.0, "HSE06": 0.0, "DD-RSH-CAM": 0.0}, {"member": "B", "note": "A hydrogen-like model gives it in each method. It was also given starting structures that our other runs suggested, which other members may have lacked. At a charge of +3 it has taken one Al's site in r²SCAN+rVV10, so the atom without a site is the host's.", "r²SCAN+rVV10": 0.0, "HSE06": 0.0, "DD-RSH-CAM": 0.0}, {"member": "C", "r²SCAN+rVV10": 0.41, "HSE06": 0.26, "DD-RSH-CAM": 0.34}, {"member": "N", "note": "It isn't settled in r²SCAN+rVV10.", "HSE06": 0.74, "DD-RSH-CAM": 0.79}, {"member": "O", "note": "None was found in each method."}, {"member": "F", "note": "It is (+1/−1) in each method.", "r²SCAN+rVV10": 0.96, "HSE06": 0.82, "DD-RSH-CAM": 0.93}, {"member": "Na", "note": "A hydrogen-like model gives it in each method.", "r²SCAN+rVV10": 0.0, "HSE06": 0.0, "DD-RSH-CAM": 0.0}, {"member": "Mg", "note": "A hydrogen-like model gives it in each method.", "r²SCAN+rVV10": 0.0, "HSE06": 0.0, "DD-RSH-CAM": 0.0}, {"member": "Si", "note": "It is (+2/0) in r²SCAN+rVV10 and DD-RSH-CAM. A hydrogen-like model gives it in HSE06. At a charge of +4 it has taken one Al's site in r²SCAN+rVV10, so the atom without a site is the host's.", "r²SCAN+rVV10": 0.08, "HSE06": 0.0, "DD-RSH-CAM": 0.04}, {"member": "P", "note": "It was also given starting structures that our other runs suggested, which other members may have lacked. At a charge of +3 it has taken one As's site in r²SCAN+rVV10, so the atom without a site is the host's.", "r²SCAN+rVV10": 0.32, "HSE06": 0.2, "DD-RSH-CAM": 0.28}, {"member": "Cl", "note": "It is (+1/−1) in each method.", "r²SCAN+rVV10": 0.2, "HSE06": 0.13, "DD-RSH-CAM": 0.25}, {"member": "Ar", "note": "It is (+2/0) in each method. Its charges are probably the host's.", "r²SCAN+rVV10": 0.85, "HSE06": 0.81, "DD-RSH-CAM": 0.91}, {"member": "K", "note": "A hydrogen-like model gives it in each method.", "r²SCAN+rVV10": 0.0, "HSE06": 0.0, "DD-RSH-CAM": 0.0}, {"member": "Mn", "note": "None is counted, though there may be one, in r²SCAN+rVV10. It isn't settled in HSE06 and DD-RSH-CAM."}, {"member": "Ni", "note": "It isn't settled in DD-RSH-CAM.", "r²SCAN+rVV10": 0.5, "HSE06": 0.07}, {"member": "Cu", "note": "A hydrogen-like model gives it in each method.", "r²SCAN+rVV10": 0.0, "HSE06": 0.0, "DD-RSH-CAM": 0.0}, {"member": "Zn", "note": "A hydrogen-like model gives it in each method.", "r²SCAN+rVV10": 0.0, "HSE06": 0.0, "DD-RSH-CAM": 0.0}, {"member": "Ru", "r²SCAN+rVV10": 0.36, "HSE06": 0.37, "DD-RSH-CAM": 0.55}, {"member": "Pd", "r²SCAN+rVV10": 0.84, "HSE06": 0.88, "DD-RSH-CAM": 0.99}, {"member": "Ag", "note": "A hydrogen-like model gives it in each method.", "r²SCAN+rVV10": 0.0, "HSE06": 0.0, "DD-RSH-CAM": 0.0}, {"member": "Ta", "note": "None is counted, though there may be one, in r²SCAN+rVV10. It isn't settled in HSE06 and DD-RSH-CAM. It was also given starting structures that our other runs suggested, which other members may have lacked. At a charge of +3 it has taken one Al's site in r²SCAN+rVV10, so the atom without a site is the host's."}, {"member": "Pt", "r²SCAN+rVV10": 0.73, "HSE06": 0.73, "DD-RSH-CAM": 0.86}, {"member": "Au", "note": "A hydrogen-like model gives it in each method.", "r²SCAN+rVV10": 0.0, "HSE06": 0.0, "DD-RSH-CAM": 0.0}], "agreement": {"margin": 0.05, "all methods": {"on_each_member's_sign": {"agree": 11, "disagree": 0, "too_close_to_tell": 10}, "on_each_pair's_order": {"agree": 149, "disagree": 6, "too_close_to_tell": 54}}, "r²SCAN+rVV10 against HSE06": {"on_each_member's_sign": {"agree": 10, "disagree": 0, "too_close_to_tell": 10}, "on_each_pair's_order": {"agree": 134, "disagree": 6, "too_close_to_tell": 50}, "mean_difference": 0.0525, "mean_absolute_difference_as_percent_of_the_mean_size": 26.1, "mean_absolute_difference_in_changes_between_members_as_percent_of_their_mean_size": 28.6}, "DD-RSH-CAM against HSE06": {"on_each_member's_sign": {"agree": 10, "disagree": 0, "too_close_to_tell": 10}, "on_each_pair's_order": {"agree": 139, "disagree": 0, "too_close_to_tell": 51}, "mean_difference": 0.055, "mean_absolute_difference_as_percent_of_the_mean_size": 21.7, "mean_absolute_difference_in_changes_between_members_as_percent_of_their_mean_size": 18.4}}}, {"quantity": "the acceptor level, at which it turns negative, in eV above the valence-band top", "methods_and_checks": ["Each member is one guest atom in a supercell at one k-point, corrected for the cell's size, and usually by a larger cell in r²SCAN, which in narrow gaps has four. With VASP its structures were searched for in PBEsol and relaxed in r²SCAN, with rVV10 where that is named. The hybrids HSE06 and DD-RSH-CAM, in our DFT code, start mainly from those and from each other's, and r²SCAN's levels are set against HSE06's band edges, so the three aren't independent. Spin–orbit coupling is left out. Where an element has several sites, members may be on different ones. A value that isn't settled is left out, and the members' own records have further doubts. On 104 measured levels r²SCAN was 14% of the gap off on average, which passed our mark. It missed on 3d metals on a site and in Ge. On 105 measured levels HSE06 was 13% of the gap off on average, which passed our mark. It missed on 3d metals on a site, on interstitials and in Ge. On 98 measured levels DD-RSH-CAM was 16% of the gap off on average, which passed our mark. It missed on 3d metals on a site, on interstitials, in Ge, on single acceptors, on interstitial hydrogen and on 3d metals. The tests of the method as it's run here weren't blind: the calculation, and our rules for which values count, were refined after results on those cases had been seen, though nothing was fitted to them. In earlier blind tests against measurement, all three passed our mark on hydrogen and missed it on single donors, and r²SCAN passed it on 3d metals and missed it on single acceptors. A level in the gap is never negative, so the tally of signs says nothing here."], "members": [{"member": "H", "note": "It is (+1/−1) in each method.", "r²SCAN+rVV10": 0.83, "HSE06": 0.91, "DD-RSH-CAM": 0.92}, {"member": "Li", "note": "None was found in each method."}, {"member": "B", "note": "None was found in each method. It was also given starting structures that our other runs suggested, which other members may have lacked. At a charge of +3 it has taken one Al's site in r²SCAN+rVV10, so the atom without a site is the host's."}, {"member": "C", "note": "None was found in each method."}, {"member": "N", "note": "It rests on a trapped carrier's orbital in r²SCAN+rVV10.", "r²SCAN+rVV10": 0.99, "HSE06": 1.0, "DD-RSH-CAM": 1.03}, {"member": "O", "note": "None was found in each method."}, {"member": "F", "note": "It is (+1/−1) in each method.", "r²SCAN+rVV10": 0.08, "HSE06": 0.22, "DD-RSH-CAM": 0.22}, {"member": "Na", "note": "None was found in each method."}, {"member": "Mg", "note": "None is counted, though there may be one, in each method."}, {"member": "Si", "note": "None was found in HSE06. None is counted, though there may be one, in r²SCAN+rVV10 and DD-RSH-CAM. At a charge of +4 it has taken one Al's site in r²SCAN+rVV10, so the atom without a site is the host's."}, {"member": "P", "note": "None is counted, though there may be one, in r²SCAN+rVV10 and HSE06. It was also given starting structures that our other runs suggested, which other members may have lacked. At a charge of +3 it has taken one As's site in r²SCAN+rVV10, so the atom without a site is the host's.", "DD-RSH-CAM": 1.11}, {"member": "Cl", "note": "It is (+1/−1) in each method.", "r²SCAN+rVV10": 0.83, "HSE06": 0.9, "DD-RSH-CAM": 0.9}, {"member": "Ar", "note": "None was found in each method. Its charges are probably the host's."}, {"member": "K", "note": "None was found in each method."}, {"member": "Ti", "note": "None is counted, though there may be one, in each method."}, {"member": "Cr", "note": "None is counted, though there may be one, in each method."}, {"member": "Mn", "note": "None is counted, though there may be one, in r²SCAN+rVV10. It isn't settled in HSE06 and DD-RSH-CAM."}, {"member": "Fe", "note": "None is counted, though there may be one, in r²SCAN+rVV10 and HSE06. It isn't settled in DD-RSH-CAM."}, {"member": "Co", "note": "None is counted, though there may be one, in r²SCAN+rVV10 and HSE06. It isn't settled in DD-RSH-CAM."}, {"member": "Ni", "note": "None was found in r²SCAN+rVV10 and HSE06. It isn't settled in DD-RSH-CAM."}, {"member": "Cu", "note": "None was found in each method."}, {"member": "Zn", "note": "None is counted, though there may be one, in each method."}, {"member": "Mo", "note": "None is counted, though there may be one, in each method."}, {"member": "Ru", "note": "None was found in each method."}, {"member": "Pd", "note": "None was found in each method."}, {"member": "Ag", "note": "None was found in each method."}, {"member": "Ta", "note": "None is counted, though there may be one, in r²SCAN+rVV10. It isn't settled in HSE06 and DD-RSH-CAM. It was also given starting structures that our other runs suggested, which other members may have lacked. At a charge of +3 it has taken one Al's site in r²SCAN+rVV10, so the atom without a site is the host's."}, {"member": "W", "note": "None is counted, though there may be one, in each method. It was also given starting structures that our other runs suggested, which other members may have lacked. At a charge of +3 it has taken one Al's site in r²SCAN+rVV10, so the atom without a site is the host's."}, {"member": "Pt", "note": "None was found in each method."}, {"member": "Au", "note": "None was found in each method."}], "agreement": {"margin": 0.05, "all methods": {"on_each_member's_sign": {"agree": 4, "disagree": 0}, "on_each_pair's_order": {"agree": 5, "disagree": 0, "too_close_to_tell": 1}}, "r²SCAN+rVV10 against DD-RSH-CAM": {"on_each_member's_sign": {"agree": 4, "disagree": 0}, "on_each_pair's_order": {"agree": 5, "disagree": 0, "too_close_to_tell": 1}, "mean_difference": -0.085, "mean_absolute_difference_as_percent_of_the_mean_size": 11.1, "mean_absolute_difference_in_changes_between_members_as_percent_of_their_mean_size": 13.1}, "HSE06 against DD-RSH-CAM": {"on_each_member's_sign": {"agree": 4, "disagree": 0}, "on_each_pair's_order": {"agree": 5, "disagree": 0, "too_close_to_tell": 1}, "mean_difference": -0.01, "mean_absolute_difference_as_percent_of_the_mean_size": 1.3, "mean_absolute_difference_in_changes_between_members_as_percent_of_their_mean_size": 4.1}}}, {"quantity": "formation energy from the elements at 0 K, with the Fermi level in mid-gap, in eV", "methods_and_checks": ["The guest comes from its element at 0 K, and any atom that it replaces returns to its own, so no compound limits their chemical potentials. The Fermi level is in the middle of HSE06's gap, and each method has its own lowest charge there. The elements have r²SCAN's structures and magnetic orders in each method, but for weak moments and moves worth under 0.05 eV, and any change that r²SCAN found in a larger supercell is added in each. Unless it's noted otherwise, the r²SCAN and rev-vdW-DF2 values are VASP's, shifted by our DFT code's difference from it on single points in r²SCAN. The HSE06 value comes from the same code and supercells as its levels, with no dispersion forces. The rev-vdW-DF2 value comes from single points in VASP on r²SCAN's structures and spins, at each charge within 0.5 eV of the lowest in r²SCAN. HSE06's and rev-vdW-DF2's formation energies haven't been checked against measurements."], "members": [{"member": "H", "r²SCAN+rVV10": 0.93, "HSE06": 0.93, "rev-vdW-DF2": 0.98}, {"member": "Li", "r²SCAN+rVV10": -1.01, "HSE06": -0.96, "rev-vdW-DF2": -0.9}, {"member": "B", "note": "It was also given starting structures that our other runs suggested, which other members may have lacked. At a charge of +3 it has taken one Al's site in r²SCAN+rVV10, so the atom without a site is the host's.", "r²SCAN+rVV10": 3.24, "HSE06": 3.36, "rev-vdW-DF2": 3.22}, {"member": "C", "r²SCAN+rVV10": 4.41, "HSE06": 4.56, "rev-vdW-DF2": 4.33}, {"member": "N", "r²SCAN+rVV10": 2.25, "HSE06": 2.66}, {"member": "O", "r²SCAN+rVV10": -1.88, "HSE06": -1.65, "rev-vdW-DF2": -1.78}, {"member": "F", "r²SCAN+rVV10": -3.02, "HSE06": -2.59, "rev-vdW-DF2": -2.84}, {"member": "Na", "r²SCAN+rVV10": -0.34, "HSE06": -0.12, "rev-vdW-DF2": -0.12}, {"member": "Mg", "r²SCAN+rVV10": -0.04, "HSE06": 0.03, "rev-vdW-DF2": 0.09}, {"member": "Si", "note": "At a charge of +4 it has taken one Al's site in r²SCAN+rVV10, so the atom without a site is the host's.", "r²SCAN+rVV10": 2.74, "HSE06": 2.7, "rev-vdW-DF2": 2.39}, {"member": "P", "note": "It was also given starting structures that our other runs suggested, which other members may have lacked. At a charge of +3 it has taken one As's site in r²SCAN+rVV10, so the atom without a site is the host's.", "r²SCAN+rVV10": 2.5, "HSE06": 2.54, "rev-vdW-DF2": 2.36}, {"member": "Cl", "r²SCAN+rVV10": 0.42, "HSE06": 0.76, "rev-vdW-DF2": 0.43}, {"member": "Ar", "note": "Its charges are probably the host's.", "r²SCAN+rVV10": 3.28, "HSE06": 3.66, "rev-vdW-DF2": 3.15}, {"member": "K", "r²SCAN+rVV10": 0.91, "HSE06": 1.29, "rev-vdW-DF2": 0.95}, {"member": "Ti", "note": "The charge in mid-gap is +2 in r²SCAN+rVV10, +2 in HSE06, +3 in rev-vdW-DF2. HSE06's value rests on elemental Ti, and a hybrid is poorly suited to a metal with partly filled d bands.", "r²SCAN+rVV10": 0.89, "HSE06": 0.62, "rev-vdW-DF2": 1.03}, {"member": "Cr", "r²SCAN+rVV10": 1.14, "rev-vdW-DF2": 1.68}, {"member": "Mn", "r²SCAN+rVV10": 0.43, "rev-vdW-DF2": 1.07}, {"member": "Fe", "note": "HSE06's value rests on elemental Fe, and a hybrid is poorly suited to a magnetic metal.", "r²SCAN+rVV10": 1.83, "HSE06": 1.1, "rev-vdW-DF2": 2.02}, {"member": "Co", "r²SCAN+rVV10": 1.58, "rev-vdW-DF2": 2.03}, {"member": "Ni", "note": "The charge in mid-gap is +1 in r²SCAN+rVV10, +1 in HSE06, 0 in rev-vdW-DF2. HSE06's value rests on elemental Ni, and a hybrid is poorly suited to a magnetic metal.", "r²SCAN+rVV10": 1.41, "HSE06": 0.74, "rev-vdW-DF2": 1.3}, {"member": "Cu", "r²SCAN+rVV10": 0.96, "HSE06": 0.66, "rev-vdW-DF2": 0.94}, {"member": "Zn", "r²SCAN+rVV10": 1.06, "HSE06": 0.98, "rev-vdW-DF2": 1.08}, {"member": "Mo", "r²SCAN+rVV10": 3.36, "rev-vdW-DF2": 3.5}, {"member": "Ru", "note": "HSE06's value rests on elemental Ru, and a hybrid is poorly suited to a metal with partly filled d bands.", "r²SCAN+rVV10": 2.77, "HSE06": 2.3, "rev-vdW-DF2": 2.85}, {"member": "Pd", "note": "HSE06's value rests on elemental Pd, and a hybrid is poorly suited to a metal with partly filled d bands.", "r²SCAN+rVV10": 0.82, "HSE06": 0.44, "rev-vdW-DF2": 0.86}, {"member": "Ag", "r²SCAN+rVV10": 1.17, "HSE06": 1.08, "rev-vdW-DF2": 1.16}, {"member": "Ta", "note": "The charge in mid-gap is +2 in r²SCAN+rVV10, +3 in rev-vdW-DF2. It was also given starting structures that our other runs suggested, which other members may have lacked. At a charge of +3 it has taken one Al's site in r²SCAN+rVV10, so the atom without a site is the host's.", "r²SCAN+rVV10": 3.19, "rev-vdW-DF2": 3.24}, {"member": "W", "note": "HSE06's value rests on elemental W, and a hybrid is poorly suited to a metal with partly filled d bands. It was also given starting structures that our other runs suggested, which other members may have lacked. At a charge of +3 it has taken one Al's site in r²SCAN+rVV10, so the atom without a site is the host's.", "r²SCAN+rVV10": 4.56, "HSE06": 4.61, "rev-vdW-DF2": 4.46}, {"member": "Pt", "note": "HSE06's value rests on elemental Pt, and a hybrid is poorly suited to a metal with partly filled d bands.", "r²SCAN+rVV10": 1.34, "HSE06": 1.04, "rev-vdW-DF2": 1.42}, {"member": "Au", "r²SCAN+rVV10": 1.53, "HSE06": 1.49, "rev-vdW-DF2": 1.54}], "agreement": {"margin": 0.1, "all methods": {"on_each_member's_sign": {"agree": 29, "disagree": 0, "too_close_to_tell": 1}, "on_each_pair's_order": {"agree": 372, "disagree": 21, "too_close_to_tell": 37}}, "rev-vdW-DF2 against r²SCAN+rVV10": {"on_each_member's_sign": {"agree": 28, "disagree": 0, "too_close_to_tell": 1}, "on_each_pair's_order": {"agree": 371, "disagree": 6, "too_close_to_tell": 29}, "mean_difference": 0.0779, "mean_absolute_difference_as_percent_of_the_mean_size": 7.9, "mean_absolute_difference_in_changes_between_members_as_percent_of_their_mean_size": 11.0}, "HSE06 against r²SCAN+rVV10": {"on_each_member's_sign": {"agree": 24, "disagree": 0, "too_close_to_tell": 1}, "on_each_pair's_order": {"agree": 263, "disagree": 14, "too_close_to_tell": 23}, "mean_difference": -0.02, "mean_absolute_difference_as_percent_of_the_mean_size": 13.8, "mean_absolute_difference_in_changes_between_members_as_percent_of_their_mean_size": 18.6}}}, {"quantity": "its charge with the Fermi level in mid-gap", "methods_and_checks": ["Each member is one guest atom in a supercell at one k-point, corrected for the cell's size, and usually by a larger cell in r²SCAN, which in narrow gaps has four. With VASP its structures were searched for in PBEsol and relaxed in r²SCAN, with rVV10 where that is named. The hybrids HSE06 and DD-RSH-CAM, in our DFT code, start mainly from those and from each other's, and r²SCAN's levels are set against HSE06's band edges, so the three aren't independent. Spin–orbit coupling is left out. Where an element has several sites, members may be on different ones. A value that isn't settled is left out, and the members' own records have further doubts. On 104 measured levels r²SCAN was 14% of the gap off on average, which passed our mark. It missed on 3d metals on a site and in Ge. On 105 measured levels HSE06 was 13% of the gap off on average, which passed our mark. It missed on 3d metals on a site, on interstitials and in Ge. On 98 measured levels DD-RSH-CAM was 16% of the gap off on average, which passed our mark. It missed on 3d metals on a site, on interstitials, in Ge, on single acceptors, on interstitial hydrogen and on 3d metals. The tests of the method as it's run here weren't blind: the calculation, and our rules for which values count, were refined after results on those cases had been seen, though nothing was fitted to them. In earlier blind tests against measurement, all three passed our mark on hydrogen and missed it on single donors, and r²SCAN passed it on 3d metals and missed it on single acceptors. In the tallies, a charge of 0 or two equal charges count as too close to tell."], "members": [{"member": "H", "r²SCAN+rVV10": 1.0, "HSE06": 1.0, "DD-RSH-CAM": 1.0}, {"member": "Li", "r²SCAN+rVV10": 1.0, "HSE06": 1.0, "DD-RSH-CAM": 1.0}, {"member": "B", "note": "It was also given starting structures that our other runs suggested, which other members may have lacked. At a charge of +3 it has taken one Al's site in r²SCAN+rVV10, so the atom without a site is the host's.", "r²SCAN+rVV10": 1.0, "HSE06": 1.0, "DD-RSH-CAM": 1.0}, {"member": "C", "r²SCAN+rVV10": 1.0, "HSE06": 1.0, "DD-RSH-CAM": 1.0}, {"member": "N", "r²SCAN+rVV10": 0.0, "HSE06": 0.0, "DD-RSH-CAM": 0.0}, {"member": "O", "r²SCAN+rVV10": 0.0, "HSE06": 0.0, "DD-RSH-CAM": 0.0}, {"member": "F", "r²SCAN+rVV10": -1.0, "HSE06": -1.0, "DD-RSH-CAM": -1.0}, {"member": "Na", "r²SCAN+rVV10": 1.0, "HSE06": 1.0, "DD-RSH-CAM": 1.0}, {"member": "Mg", "r²SCAN+rVV10": 2.0, "HSE06": 2.0, "DD-RSH-CAM": 2.0}, {"member": "Si", "note": "At a charge of +4 it has taken one Al's site in r²SCAN+rVV10, so the atom without a site is the host's.", "r²SCAN+rVV10": 2.0, "HSE06": 2.0, "DD-RSH-CAM": 2.0}, {"member": "P", "note": "It was also given starting structures that our other runs suggested, which other members may have lacked. At a charge of +3 it has taken one As's site in r²SCAN+rVV10, so the atom without a site is the host's.", "r²SCAN+rVV10": 1.0, "HSE06": 1.0, "DD-RSH-CAM": 1.0}, {"member": "Cl", "r²SCAN+rVV10": 1.0, "HSE06": 1.0, "DD-RSH-CAM": 1.0}, {"member": "Ar", "note": "Its charges are probably the host's.", "r²SCAN+rVV10": 0.0, "HSE06": 0.0, "DD-RSH-CAM": 0.0}, {"member": "K", "r²SCAN+rVV10": 1.0, "HSE06": 1.0, "DD-RSH-CAM": 1.0}, {"member": "Ti", "r²SCAN+rVV10": 2.0, "HSE06": 2.0, "DD-RSH-CAM": 2.0}, {"member": "Cr", "r²SCAN+rVV10": 1.0}, {"member": "Mn", "r²SCAN+rVV10": 2.0}, {"member": "Fe", "r²SCAN+rVV10": 2.0, "HSE06": 2.0}, {"member": "Co", "r²SCAN+rVV10": 1.0}, {"member": "Ni", "r²SCAN+rVV10": 1.0, "HSE06": 1.0}, {"member": "Cu", "r²SCAN+rVV10": 1.0, "HSE06": 1.0, "DD-RSH-CAM": 1.0}, {"member": "Zn", "r²SCAN+rVV10": 2.0, "HSE06": 2.0, "DD-RSH-CAM": 2.0}, {"member": "Mo", "r²SCAN+rVV10": 2.0}, {"member": "Ru", "r²SCAN+rVV10": 1.0, "HSE06": 1.0, "DD-RSH-CAM": 1.0}, {"member": "Pd", "r²SCAN+rVV10": 0.0, "HSE06": 0.0, "DD-RSH-CAM": 0.0}, {"member": "Ag", "r²SCAN+rVV10": 1.0, "HSE06": 1.0, "DD-RSH-CAM": 1.0}, {"member": "Ta", "note": "It was also given starting structures that our other runs suggested, which other members may have lacked. At a charge of +3 it has taken one Al's site in r²SCAN+rVV10, so the atom without a site is the host's.", "r²SCAN+rVV10": 2.0}, {"member": "W", "note": "It was also given starting structures that our other runs suggested, which other members may have lacked. At a charge of +3 it has taken one Al's site in r²SCAN+rVV10, so the atom without a site is the host's.", "r²SCAN+rVV10": 3.0, "HSE06": 3.0, "DD-RSH-CAM": 2.0}, {"member": "Pt", "r²SCAN+rVV10": 0.0, "HSE06": 0.0, "DD-RSH-CAM": 0.0}, {"member": "Au", "r²SCAN+rVV10": 1.0, "HSE06": 1.0, "DD-RSH-CAM": 1.0}], "agreement": {"all methods": {"on_each_member's_sign": {"agree": 20, "disagree": 0, "too_close_to_tell": 5}, "on_each_pair's_order": {"agree": 198, "disagree": 0, "too_close_to_tell": 102}}, "HSE06 against r²SCAN+rVV10": {"on_each_member's_sign": {"agree": 20, "disagree": 0, "too_close_to_tell": 5}, "on_each_pair's_order": {"agree": 202, "disagree": 0, "too_close_to_tell": 98}, "mean_difference": 0.0, "mean_absolute_difference_as_percent_of_the_mean_size": 0.0, "mean_absolute_difference_in_changes_between_members_as_percent_of_their_mean_size": 0.0}, "DD-RSH-CAM against r²SCAN+rVV10": {"on_each_member's_sign": {"agree": 18, "disagree": 0, "too_close_to_tell": 5}, "on_each_pair's_order": {"agree": 167, "disagree": 0, "too_close_to_tell": 86}, "mean_difference": -0.0435, "mean_absolute_difference_as_percent_of_the_mean_size": 4.2, "mean_absolute_difference_in_changes_between_members_as_percent_of_their_mean_size": 9.3}}}, {"quantity": "the distance from the guest to its nearest atom at that charge, in Å", "methods_and_checks": ["It is VASP's, in the first supercell, after a search in PBEsol, and wasn't checked against measurement. Each functional relaxes from the last one's structure, and stops once it's predicted to gain under 8 meV more (16 in r²SCAN, after its first step), so distances may be a few hundredths of an Å off its own minimum, or still the last one's."], "members": [{"member": "H", "r²SCAN+rVV10": 1.51}, {"member": "Li", "r²SCAN+rVV10": 2.56}, {"member": "B", "note": "It was also given starting structures that our other runs suggested, which other members may have lacked. At a charge of +3 it has taken one Al's site in r²SCAN+rVV10, so the atom without a site is the host's.", "r²SCAN+rVV10": 1.85}, {"member": "C", "r²SCAN+rVV10": 1.89}, {"member": "N", "r²SCAN+rVV10": 1.8}, {"member": "O", "r²SCAN+rVV10": 1.72}, {"member": "F", "r²SCAN+rVV10": 1.82}, {"member": "Na", "r²SCAN+rVV10": 2.72}, {"member": "Mg", "r²SCAN+rVV10": 2.6}, {"member": "Si", "note": "At a charge of +4 it has taken one Al's site in r²SCAN+rVV10, so the atom without a site is the host's.", "r²SCAN+rVV10": 2.54}, {"member": "P", "note": "It was also given starting structures that our other runs suggested, which other members may have lacked. At a charge of +3 it has taken one As's site in r²SCAN+rVV10, so the atom without a site is the host's.", "r²SCAN+rVV10": 2.34}, {"member": "Cl", "r²SCAN+rVV10": 2.25}, {"member": "Ar", "note": "Its charges are probably the host's.", "r²SCAN+rVV10": 2.85}, {"member": "K", "r²SCAN+rVV10": 2.81}, {"member": "Ti", "r²SCAN+rVV10": 2.56}, {"member": "Cr", "r²SCAN+rVV10": 2.6}, {"member": "Mn", "r²SCAN+rVV10": 2.56}, {"member": "Fe", "r²SCAN+rVV10": 2.48}, {"member": "Co", "r²SCAN+rVV10": 2.43}, {"member": "Ni", "r²SCAN+rVV10": 2.37}, {"member": "Cu", "r²SCAN+rVV10": 2.55}, {"member": "Zn", "r²SCAN+rVV10": 2.54}, {"member": "Mo", "r²SCAN+rVV10": 2.61}, {"member": "Ru", "r²SCAN+rVV10": 2.52}, {"member": "Pd", "r²SCAN+rVV10": 2.5}, {"member": "Ag", "r²SCAN+rVV10": 2.65}, {"member": "Ta", "note": "It was also given starting structures that our other runs suggested, which other members may have lacked. At a charge of +3 it has taken one Al's site in r²SCAN+rVV10, so the atom without a site is the host's.", "r²SCAN+rVV10": 2.76}, {"member": "W", "note": "It was also given starting structures that our other runs suggested, which other members may have lacked. At a charge of +3 it has taken one Al's site in r²SCAN+rVV10, so the atom without a site is the host's.", "r²SCAN+rVV10": 2.46}, {"member": "Pt", "r²SCAN+rVV10": 2.5}, {"member": "Au", "r²SCAN+rVV10": 2.57}]}]}